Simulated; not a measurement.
{"formula": "W3Ir2N", "space_group": "P4_132", "property": "orbital make-up of the electronic states", "method": {"name": "r²SCAN, with Löwdin's projections of the states", "program": "our DFT code", "known_error": "In our tests on 61 crystals, our DFT code and VASP agreed within 0.05 eV on a centre and 1 point on a share nine times in ten, but another choice of orbitals often changes a share by 10 to 60% of itself, and typically moves a centre by 0.1 eV, or by 0.3 for an early metal's d and 0.7 for a metal's p."}, "notes": ["Our DFT code projects the states on free atoms' orbitals, made orthogonal by Löwdin's method, and our own script averages over energy, so counts and shares are approximate.", "A shell's centre is the mean energy of the middle 80% of its filled states, over all its element's atoms, and its marks are the means around their 10% and 90% points. Its count includes its share of the bonds, so a formally empty shell has one too.", "What a shell has below the lowest energy that is counted, as in the 2s bands of N, O and F, is left out, so its count can be short.", "Energies are from the Fermi level, and states are counted down to −12 eV. A shell may have gaps between its marks, so its centre is a mean and needn't be a level. Weight in a distant band can pull a mark far out, and the centre too.", "Densities of states are of both spins, and are converged to about 5%, except beside narrow peaks and in dips. Those at the Fermi level are averaged over about 0.1 eV, so beside a steep edge they take in its tail.", "The rest of the states lies in shells that aren't named, such as most elements' outer s, or in no orbital, as between the atoms. Most metals' empty p shells aren't projected on, so their neighbours' counts and shares take in part of that weight.", "These states are calculated without spin–orbit coupling, which would split Ir 5d and W 5d."], "structure": {"cell": {"a": 6.829}, "sites": [["W", "12d", 0.125, 0.1994, 0.4494], ["Ir", "8c", 0.056, 0.056, 0.056], ["N", "4a", 0.375, 0.375, 0.375]], "relaxed_in": "r²SCAN", "starting_structure": "a guess, made by putting other elements into a known structure and scaling its cell"}, "values": {"filled_shells": {"W 5d": {"electrons_per_atom": 4.8, "centre_eV": -3.54, "lower_mark_eV": -7.3, "upper_mark_eV": -0.7}, "Ir 5d": {"electrons_per_atom": 7.8, "centre_eV": -3.86, "lower_mark_eV": -6.2, "upper_mark_eV": -0.9}, "N 2p": {"electrons_per_atom": 4.1, "centre_eV": -6.73, "lower_mark_eV": -8.8, "upper_mark_eV": -2.9}}, "states_at_the_fermi_level_per_eV_per_atom": 0.72, "mean_states_per_eV_per_atom_in_ranges_from_the_fermi_level": {"−1.5 to 0 eV": 0.74, "−0.3 to 0 eV": 0.68, "0 to 0.3 eV": 0.63, "0 to 1.5 eV": 0.5}, "shares_at_the_fermi_level_percent": {"W 5d": 55, "Ir 5d": 36, "N 2p": 3, "the rest": 5}, "states_at_the_fermi_level_per_eV_per_atom_of_its_element": {"W 5d": 0.8, "Ir 5d": 0.78, "N 2p": 0.14}}, "ground_state": {"method": "r²SCAN", "program": "our DFT code", "energy_above_hull_meV_per_atom": 119, "magnetic_order": "none"}, "notes_on_the_results": {"notes": ["Within 1.5 eV of the Fermi level the density of states, per eV and atom and averaged over about 0.1 eV, is highest (0.97) at −1.15 eV. Within 1.5 eV of the Fermi level it is lowest (0.22) at +0.60 eV."]}, "run_times": {"this_property": ["Our DFT code, r²SCAN single point with density of states (24 atoms, 5×5×5 k-mesh, 10×10×10 k-mesh for the density of states): 2.1 min on 16 vCPUs (Intel Xeon)."]}}